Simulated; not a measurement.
{"formula": "ZrMn4Ge6", "space_group": "Fmm2", "property": "Bader charges", "method": {"name": "r²SCAN, with Bader's analysis of the density", "program": "our DFT code", "known_error": "In our tests on over 100 crystals, our DFT code's and VASP's mean charges of an element differed by 0.01 e in the median, and by about 0.3 e at most, in perchlorates, where our DFT code's match a calculation with all the electrons."}, "notes": ["Sites are numbered by element in the order of the structure's list, and are given only where an element's atoms differ by 0.05 e or more.", "A Bader charge is not an oxidation state: in a salt it's usually smaller, and in an alloy it also counts how the atoms share the space.", "Our own script averages the atoms' charges, and gives any maximum of the density on a bond between two like atoms of a non-metal or metalloid to those atoms.", "Electrons between the atoms, as in an electride, count as an atom's unless the density has a maximum there.", "The remaining notes are on the crystal's structure and ground state.", "r²SCAN can give a metal moments that are too large, or that the real one lacks, and can choose the wrong order."], "structure": {"cell": {"a": 8.876, "b": 8.989, "c": 8.814}, "sites": [["Zr", "4a", 0, 0, 0], ["Mn", "8c", 0, 0.1696, 0.4593], ["Mn", "8d", 0.167, 0, 0.6087], ["Ge", "8b", 0.25, 0.25, 0.0225], ["Ge", "8c", 0, 0.1921, 0.7337], ["Ge", "8d", 0.1728, 0, 0.3177]], "relaxed_in": "r²SCAN", "starting_structure": "a guess, made by putting other elements into a known structure and scaling its cell"}, "values": {"mean_charges_e": {"Zr": 1.57, "Mn": 0.13, "Ge": -0.35}, "charges_of_unlike_sites_e": {"Mn1": 0.09, "Mn2": 0.17, "Ge1": -0.33, "Ge2": -0.38, "Ge3": -0.34}, "mean_basin_volumes_Å3": {"Zr": 15.9, "Mn": 11.9, "Ge": 18.7}}, "ground_state": {"method": "r²SCAN", "program": "our DFT code", "energy_above_hull_meV_per_atom": 248, "magnetic_order": "antiferromagnetic"}, "notes_on_the_results": {"notes": ["The remaining notes are on the crystal's structure and ground state.", "The crystal's relaxation began in space group I-42m with 11 atoms in the primitive cell, and didn't keep that symmetry."]}, "run_times": {"this_property": ["Our DFT code, r²SCAN single point with Bader charges (22 atoms, 256 k-points, spin-polarised): 1.8 min on 16 vCPUs (AMD EPYC)."]}}